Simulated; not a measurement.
{"series": "Whole layers on V(110)", "what_changes": "the metal", "about": "These values are gathered from the members' own records, and the series may have further members that aren't given here. A pair of members is compared in the methods that have both. The methods disagree on it if two put it in opposite orders, each by more than any stated margin, and it's otherwise too close to tell if one is within that margin. Signs are counted likewise. A percentage is null where the mean size is within the margin. Agreement between methods doesn't show that they're right.", "quantities": [{"quantity": "layer 1's energy per atom over the bulk metal, in eV", "methods_and_checks": ["Slab DFT in our DFT code, on pseudomorphic layers in the face's smallest cell, whose stacking r²SCAN+rVV10 chose and each method relaxed (VASP's values are single points). A negative first layer wets. This method missed our own mark against measurements. In r²SCAN+rVV10 the first layer's sign gave the observed growth in 29 of 35 pairs, and wrongly said 'wets' in 1 and 'does not wet' in 5, while guessing that metals alone are wetted gets 29. Most of the latter misses are cobalt's. Real growth needn't be in equilibrium, and no nitride or carbide was among those pairs. On twelve of their own faces, metals' layers, which should be zero, were within 0.04 eV of it (about 1% of their cohesive energies). The smallest cell can hold a layer that isn't stable. "], "members": [{"member": "Co", "note": "Its own record lists doubts.", "r²SCAN+rVV10": -0.24, "PBEsol": -0.17, "rev-vdW-DF2": -0.21, "RPBE": -0.25}, {"member": "Cu", "note": "Its own record lists doubts.", "r²SCAN+rVV10": -0.24, "PBEsol": -0.24, "rev-vdW-DF2": -0.28, "RPBE": -0.31}, {"member": "Fe", "note": "Its own record lists doubts.", "r²SCAN+rVV10": -0.08, "PBEsol": -0.11, "rev-vdW-DF2": -0.13, "RPBE": -0.16}, {"member": "Ir", "note": "Its own record lists doubts.", "r²SCAN+rVV10": -0.66, "PBEsol": -0.56, "rev-vdW-DF2": -0.58, "RPBE": -0.68}, {"member": "Mo", "note": "Its own record lists doubts.", "r²SCAN+rVV10": -0.08, "PBEsol": -0.06, "rev-vdW-DF2": -0.05, "RPBE": -0.08}, {"member": "Ni", "note": "Its own record lists doubts.", "r²SCAN+rVV10": -0.38, "PBEsol": -0.43, "rev-vdW-DF2": -0.47, "RPBE": -0.5}, {"member": "Os", "note": "Its own record lists doubts.", "r²SCAN+rVV10": -0.19, "PBEsol": -0.09, "rev-vdW-DF2": -0.11, "RPBE": -0.19}, {"member": "Pd", "note": "Its own record lists doubts.", "r²SCAN+rVV10": -0.91, "PBEsol": -0.86, "rev-vdW-DF2": -0.84, "RPBE": -0.91}, {"member": "Pt", "note": "Its own record lists doubts.", "r²SCAN+rVV10": -1.13, "PBEsol": -1.01, "rev-vdW-DF2": -1.0, "RPBE": -1.11}, {"member": "Re", "note": "Its own record lists doubts.", "r²SCAN+rVV10": -0.29, "PBEsol": -0.19, "rev-vdW-DF2": -0.2, "RPBE": -0.26}, {"member": "Rh", "note": "Its own record lists doubts.", "r²SCAN+rVV10": -0.78, "PBEsol": -0.67, "rev-vdW-DF2": -0.68, "RPBE": -0.78}, {"member": "Ru", "note": "Its own record lists doubts.", "r²SCAN+rVV10": -0.34, "PBEsol": -0.23, "rev-vdW-DF2": -0.24, "RPBE": -0.34}, {"member": "W", "note": "Its own record lists doubts.", "r²SCAN+rVV10": 0.21, "PBEsol": 0.2, "rev-vdW-DF2": 0.2, "RPBE": 0.17}, {"member": "Zn", "note": "Its own record lists doubts.", "r²SCAN+rVV10": -0.67, "PBEsol": -0.62, "rev-vdW-DF2": -0.61, "RPBE": -0.6}], "agreement": {"margin": 0.04, "PBEsol against r²SCAN+rVV10": {"on_each_member's_sign": {"agree": 14, "disagree": 0}, "on_each_pair's_order": {"agree": 81, "disagree": 1, "too_close_to_tell": 9}, "mean_difference": 0.0529, "mean_absolute_difference_as_percent_of_the_mean_size": 14.8, "mean_absolute_difference_in_changes_between_members_as_percent_of_their_mean_size": 15.7}, "rev-vdW-DF2 against r²SCAN+rVV10": {"on_each_member's_sign": {"agree": 14, "disagree": 0}, "on_each_pair's_order": {"agree": 81, "disagree": 1, "too_close_to_tell": 9}, "mean_difference": 0.0414, "mean_absolute_difference_as_percent_of_the_mean_size": 15.5, "mean_absolute_difference_in_changes_between_members_as_percent_of_their_mean_size": 17.7}, "RPBE against r²SCAN+rVV10": {"on_each_member's_sign": {"agree": 14, "disagree": 0}, "on_each_pair's_order": {"agree": 83, "disagree": 1, "too_close_to_tell": 7}, "mean_difference": -0.0157, "mean_absolute_difference_as_percent_of_the_mean_size": 7.4, "mean_absolute_difference_in_changes_between_members_as_percent_of_their_mean_size": 12.6}}}, {"quantity": "layer 2's energy per atom over the bulk metal, in eV", "methods_and_checks": ["Slab DFT in our DFT code, on pseudomorphic layers in the face's smallest cell, whose stacking r²SCAN+rVV10 chose and each method relaxed (VASP's values are single points). A negative first layer wets. This method missed our own mark against measurements. In r²SCAN+rVV10 the first layer's sign gave the observed growth in 29 of 35 pairs, and wrongly said 'wets' in 1 and 'does not wet' in 5, while guessing that metals alone are wetted gets 29. Most of the latter misses are cobalt's. Real growth needn't be in equilibrium, and no nitride or carbide was among those pairs. On twelve of their own faces, metals' layers, which should be zero, were within 0.04 eV of it (about 1% of their cohesive energies). The smallest cell can hold a layer that isn't stable. "], "members": [{"member": "Co", "note": "Its own record lists doubts.", "r²SCAN+rVV10": 0.09, "PBEsol": 0.28, "rev-vdW-DF2": 0.25, "RPBE": 0.21}, {"member": "Cu", "note": "Its own record lists doubts.", "r²SCAN+rVV10": -0.01, "PBEsol": -0.01, "rev-vdW-DF2": -0.02, "RPBE": -0.03}, {"member": "Fe", "note": "Its own record lists doubts.", "r²SCAN+rVV10": -0.03, "PBEsol": 0.07, "rev-vdW-DF2": 0.04, "RPBE": 0.01}, {"member": "Ir", "note": "Its own record lists doubts.", "r²SCAN+rVV10": 0.68, "PBEsol": 0.65, "rev-vdW-DF2": 0.64, "RPBE": 0.6}, {"member": "Mo", "note": "Its own record lists doubts.", "r²SCAN+rVV10": 0.29, "PBEsol": 0.28, "rev-vdW-DF2": 0.28, "RPBE": 0.23}, {"member": "Ni", "note": "Its own record lists doubts.", "r²SCAN+rVV10": 0.33, "PBEsol": 0.35, "rev-vdW-DF2": 0.32, "RPBE": 0.31}, {"member": "Os", "note": "Its own record lists doubts.", "r²SCAN+rVV10": 0.86, "PBEsol": 0.84, "rev-vdW-DF2": 0.82, "RPBE": 0.77}, {"member": "Pd", "note": "Its own record lists doubts.", "r²SCAN+rVV10": 0.18, "PBEsol": 0.18, "rev-vdW-DF2": 0.17, "RPBE": 0.17}, {"member": "Pt", "note": "Its own record lists doubts.", "r²SCAN+rVV10": 0.27, "PBEsol": 0.28, "rev-vdW-DF2": 0.27, "RPBE": 0.24}, {"member": "Re", "note": "Its own record lists doubts.", "r²SCAN+rVV10": 0.5, "PBEsol": 0.53, "rev-vdW-DF2": 0.52, "RPBE": 0.48}, {"member": "Rh", "note": "Its own record lists doubts.", "r²SCAN+rVV10": 0.49, "PBEsol": 0.5, "rev-vdW-DF2": 0.48, "RPBE": 0.47}, {"member": "Ru", "note": "Its own record lists doubts.", "r²SCAN+rVV10": 0.64, "PBEsol": 0.61, "rev-vdW-DF2": 0.6, "RPBE": 0.57}, {"member": "W", "note": "Its own record lists doubts.", "r²SCAN+rVV10": 0.33, "PBEsol": 0.35, "rev-vdW-DF2": 0.34, "RPBE": 0.27}, {"member": "Zn", "note": "Its own record lists doubts.", "r²SCAN+rVV10": -0.11, "PBEsol": -0.1, "rev-vdW-DF2": -0.1, "RPBE": -0.1}], "agreement": {"margin": 0.04, "PBEsol against r²SCAN+rVV10": {"on_each_member's_sign": {"agree": 12, "disagree": 0, "too_close_to_tell": 2}, "on_each_pair's_order": {"agree": 81, "disagree": 1, "too_close_to_tell": 9}, "mean_difference": 0.0214, "mean_absolute_difference_as_percent_of_the_mean_size": 10.0, "mean_absolute_difference_in_changes_between_members_as_percent_of_their_mean_size": 16.4}, "rev-vdW-DF2 against r²SCAN+rVV10": {"on_each_member's_sign": {"agree": 12, "disagree": 0, "too_close_to_tell": 2}, "on_each_pair's_order": {"agree": 81, "disagree": 1, "too_close_to_tell": 9}, "mean_difference": 0.00714, "mean_absolute_difference_as_percent_of_the_mean_size": 9.1, "mean_absolute_difference_in_changes_between_members_as_percent_of_their_mean_size": 14.9}, "RPBE against r²SCAN+rVV10": {"on_each_member's_sign": {"agree": 12, "disagree": 0, "too_close_to_tell": 2}, "on_each_pair's_order": {"agree": 80, "disagree": 0, "too_close_to_tell": 11}, "mean_difference": -0.0221, "mean_absolute_difference_as_percent_of_the_mean_size": 13.5, "mean_absolute_difference_in_changes_between_members_as_percent_of_their_mean_size": 17.3}}}, {"quantity": "the first layer buried under the substrate's top one, over lying on it, in eV per atom", "methods_and_checks": ["Slab DFT in our DFT code, on pseudomorphic layers in the face's smallest cell, whose stacking r²SCAN+rVV10 chose and each method relaxed (VASP's values are single points). A negative first layer wets. This method missed our own mark against measurements. In r²SCAN+rVV10 the first layer's sign gave the observed growth in 29 of 35 pairs, and wrongly said 'wets' in 1 and 'does not wet' in 5, while guessing that metals alone are wetted gets 29. Most of the latter misses are cobalt's. Real growth needn't be in equilibrium, and no nitride or carbide was among those pairs. On twelve of their own faces, metals' layers, which should be zero, were within 0.04 eV of it (about 1% of their cohesive energies). The smallest cell can hold a layer that isn't stable. "], "members": [{"member": "Co", "note": "Its own record lists doubts.", "r²SCAN+rVV10": 0.32, "PBEsol": 0.2, "rev-vdW-DF2": 0.23, "RPBE": 0.32}, {"member": "Cu", "note": "Its own record lists doubts.", "r²SCAN+rVV10": 0.73, "PBEsol": 0.76, "rev-vdW-DF2": 0.79, "RPBE": 0.81}, {"member": "Fe", "note": "Its own record lists doubts.", "r²SCAN+rVV10": 0.14, "PBEsol": 0.0, "rev-vdW-DF2": 0.04, "RPBE": 0.12}, {"member": "Ir", "note": "Its own record lists doubts.", "r²SCAN+rVV10": 0.35, "PBEsol": 0.39, "rev-vdW-DF2": 0.38, "RPBE": 0.41}, {"member": "Mo", "note": "Its own record lists doubts.", "r²SCAN+rVV10": 0.11, "PBEsol": 0.09, "rev-vdW-DF2": 0.08, "RPBE": 0.08, "r²SCAN+rVV10 in VASP": 0.11}, {"member": "Ni", "note": "Its own record lists doubts.", "r²SCAN+rVV10": 0.43, "PBEsol": 0.43, "rev-vdW-DF2": 0.45, "RPBE": 0.51}, {"member": "Os", "note": "Its own record lists doubts.", "r²SCAN+rVV10": 0.0, "PBEsol": 0.05, "rev-vdW-DF2": 0.06, "RPBE": 0.06}, {"member": "Pd", "note": "Its own record lists doubts.", "r²SCAN+rVV10": 0.91, "PBEsol": 0.85, "rev-vdW-DF2": 0.85, "RPBE": 0.92}, {"member": "Pt", "note": "Its own record lists doubts.", "r²SCAN+rVV10": 0.71, "PBEsol": 0.7, "rev-vdW-DF2": 0.7, "RPBE": 0.76}, {"member": "Re", "note": "Its own record lists doubts.", "r²SCAN+rVV10": -0.19, "PBEsol": -0.15, "rev-vdW-DF2": -0.14, "RPBE": -0.14}, {"member": "Rh", "note": "Its own record lists doubts.", "r²SCAN+rVV10": 0.47, "PBEsol": 0.46, "rev-vdW-DF2": 0.46, "RPBE": 0.52}, {"member": "Ru", "note": "Its own record lists doubts.", "r²SCAN+rVV10": 0.14, "PBEsol": 0.14, "rev-vdW-DF2": 0.15, "RPBE": 0.19}, {"member": "W", "note": "Its own record lists doubts.", "r²SCAN+rVV10": -0.08, "PBEsol": -0.06, "rev-vdW-DF2": -0.06, "RPBE": -0.08}, {"member": "Zn", "note": "Its own record lists doubts.", "r²SCAN+rVV10": 0.87, "PBEsol": 0.96, "rev-vdW-DF2": 0.96, "RPBE": 0.93}], "agreement": {"margin": 0.04, "PBEsol against r²SCAN+rVV10": {"on_each_member's_sign": {"agree": 12, "disagree": 0, "too_close_to_tell": 2}, "on_each_pair's_order": {"agree": 81, "disagree": 1, "too_close_to_tell": 9}, "mean_difference": -0.00643, "mean_absolute_difference_as_percent_of_the_mean_size": 11.6, "mean_absolute_difference_in_changes_between_members_as_percent_of_their_mean_size": 17.0}, "rev-vdW-DF2 against r²SCAN+rVV10": {"on_each_member's_sign": {"agree": 12, "disagree": 0, "too_close_to_tell": 2}, "on_each_pair's_order": {"agree": 82, "disagree": 0, "too_close_to_tell": 9}, "mean_difference": 0.00286, "mean_absolute_difference_as_percent_of_the_mean_size": 11.7, "mean_absolute_difference_in_changes_between_members_as_percent_of_their_mean_size": 15.9}, "RPBE against r²SCAN+rVV10": {"on_each_member's_sign": {"agree": 13, "disagree": 0, "too_close_to_tell": 1}, "on_each_pair's_order": {"agree": 83, "disagree": 0, "too_close_to_tell": 8}, "mean_difference": 0.0357, "mean_absolute_difference_as_percent_of_the_mean_size": 11.0, "mean_absolute_difference_in_changes_between_members_as_percent_of_their_mean_size": 9.8}}}]}